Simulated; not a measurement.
{"formula": "Cm2CF2", "space_group": "P-3m1", "property": "magnetic ground state among collinear orders", "method": {"name": "r²SCAN", "program": "dft", "known_error": "On compounds of Ce, Yb and the actinides in our tests, it told rightly whether a magnet has a net moment or is an antiferromagnet in 29 of 41, and gave moments to 30 of 43 that have no magnetic order."}, "notes": ["The moments are spins alone, and a site's is that within a sphere whose radius is about 0.4 of its atom's shortest bond.", "The values with spin–orbit coupling rest on a further run, with no atom moved and the spins started along c. All the others leave it out.", "Nearly all the compounds of Cm from which the hull is built are copies of like elements' compounds, so a missing competing phase is likelier than usual.", "The gap in r²SCAN is typically 20 to 30% too narrow, by our tests.", "With spin–orbit coupling a gap in r²SCAN is usually too narrow, so it needn't be nearer the real one than the gap without."], "caution": "Some of these results are doubtful; see the notes after them.", "values": {"magnetic_order": "antiferromagnetic", "kind_of_order_is_decided_in_this_method": true, "net_moment_μB_per_formula_unit": 0.0, "site_moments_μB": {"Cm": [6.5, -6.5]}, "with_spin_orbit": {"sizes_of_spin_moments_μB": {"Cm": 6.32}}, "without_it_on_the_same_k_points": {"sizes_of_spin_moments_μB": {"Cm": 6.5}}, "list_of_orders": [{"order": "the ground state's order (spins opposed in 1/3 of the Cm–Cm pairs at 3.54 Å and 1/3 at 4.36 Å)", "energy_meV_per_magnetic_atom": -0.9}, {"order": "spins opposed in 1/3 of the Cm–Cm pairs at 3.54 Å and 2/3 at 4.36 Å", "energy_meV_per_magnetic_atom": -0.7}, {"order": "parallel spins", "energy_meV_per_magnetic_atom": 0}, {"order": "spins opposed in none of the Cm–Cm pairs at 3.54 Å and all at 4.36 Å", "energy_meV_per_magnetic_atom": 1.2}, {"order": "spins opposed in all of the Cm–Cm pairs at 3.54 Å and none at 4.36 Å", "energy_meV_per_magnetic_atom": 14.0}]}, "structure": {"cell": {"a": 3.788, "c": 6.557}, "sites": [["Cm", "2d", "1/3", "2/3", 0.2129], ["C", "1a", 0, 0, 0], ["F", "2d", "1/3", "2/3", 0.6116]], "relaxed_in": "r²SCAN", "starting_structure": "a guess, made by putting other elements into another crystal's structure, with its cell estimated from like compounds, by learned potentials and a fit to DFT's volumes"}, "ground_state": {"method": "r²SCAN", "program": "dft", "energy_above_hull_meV_per_atom": 0}, "notes_on_the_results": {"notes": ["By their coarse meshes of k-points, the list's energies can be several meV off.", "Spins are opposed in 1/3 of the Cm–Cm pairs at 3.55 Å and in 2/3 at 3.79 Å. The spins form (102) layers 1.2 Å apart, two up and two down.", "This is the lowest state found from nine collinear starts. The list's distances and energies, per Cm, are from rougher runs with fewer k-points, on the structure relaxed from parallel spins. With the two compared states relaxed and with the full k-points, this state lies 1.0 meV per Cm below parallel spins. The list leaves out further states, from +3.6 up."]}}